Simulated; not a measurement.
{"series": "Adsorption of the compounds MCl4 on bare rutile SnO₂(110)", "what_changes": "the central atom M", "about": "These values are gathered from the members' own records, and the series may have further members that aren't given here. A pair of members is compared in the methods that have both. The methods disagree on it if two put it in opposite orders, each by more than any stated margin, and it's otherwise too close to tell if one is within that margin. Signs are counted likewise. A percentage is null where the mean size is within the margin. Agreement between methods doesn't show that they're right.", "quantities": [{"quantity": "adsorption energy, in eV", "methods_and_checks": ["Plane-wave PAW DFT, with one adsorbate in a periodic slab's cell. A learned potential proposed the poses, r²SCAN+rVV10 relaxed the best, and the other functionals took its lowest structure, which they relaxed again on metals and left as it was elsewhere, so another form may be lower in them. Each value is for the lowest structure found in which the adsorbate stays whole, counted from the clean slab and the free adsorbate, and is negative for binding. A member that reacted in every start, or in effect in its lowest structure, is missing. Reactions weren't searched for and no barrier was calculated, so a member with no remark on a lower product may be only metastable too. Members can also differ in their cell, as each one's coverage shows, and unlike surfaces in their slab's thickness and in how fully they're ended."], "members": [{"member": "SiCl4", "note": "0.8 per nm²; Cl partly bonded to the surface's Sn at 2.91 Å; the search also met a lower product of a reaction, at -2.90 eV in r²SCAN+rVV10; its class is unchecked against measurements", "r²SCAN+rVV10": -0.92, "rev-vdW-DF2": -0.7, "RPBE-D3": -0.58, "HSE06-D3": -1.03, "ωB97M-V": -1.01}, {"member": "TiCl4", "note": "0.8 per nm²; Ti bonded to the surface's O at 2.04 Å, with 2 Ti–Cl bonds much stretched; the search also met a lower product of a reaction, at -3.74 eV in r²SCAN+rVV10; its class is unchecked against measurements; its own record has a doubt", "r²SCAN+rVV10": -2.12, "rev-vdW-DF2": -1.63, "RPBE-D3": -1.44, "HSE06-D3": -2.27, "ωB97M-V": -2.23}, {"member": "ZrCl4", "note": "0.8 per nm²; Zr bonded to the surface's O at 2.11 Å, with 2 Zr–Cl bonds much stretched; the search also met a lower product of a reaction, at -4.21 eV in r²SCAN+rVV10; its class is unchecked against measurements; its own record has a doubt", "r²SCAN+rVV10": -3.34, "rev-vdW-DF2": -2.73, "RPBE-D3": -2.49, "HSE06-D3": -3.53, "ωB97M-V": -3.6}, {"member": "HfCl4", "note": "0.8 per nm²; Hf bonded to the surface's O at 2.08 Å, with 2 Hf–Cl bonds much stretched; the search also met a lower product of a reaction, at -4.23 eV in r²SCAN+rVV10; its class is unchecked against measurements; its own record has a doubt", "r²SCAN+rVV10": -3.27, "rev-vdW-DF2": -2.65, "RPBE-D3": -2.39, "HSE06-D3": -3.46, "ωB97M-V": -3.54}], "agreement": {"margin": 0.05, "all methods": {"on_each_member's_sign": {"agree": 4, "disagree": 0}, "on_each_pair's_order": {"agree": 6, "disagree": 0}}, "rev-vdW-DF2 against r²SCAN+rVV10": {"on_each_member's_sign": {"agree": 4, "disagree": 0}, "on_each_pair's_order": {"agree": 6, "disagree": 0}, "mean_difference": 0.485, "mean_absolute_difference_as_percent_of_the_mean_size": 20.1, "mean_absolute_difference_in_changes_between_members_as_percent_of_their_mean_size": 15.7}, "RPBE-D3 against r²SCAN+rVV10": {"on_each_member's_sign": {"agree": 4, "disagree": 0}, "on_each_pair's_order": {"agree": 6, "disagree": 0}, "mean_difference": 0.688, "mean_absolute_difference_as_percent_of_the_mean_size": 28.5, "mean_absolute_difference_in_changes_between_members_as_percent_of_their_mean_size": 21.3}, "HSE06-D3 against r²SCAN+rVV10": {"on_each_member's_sign": {"agree": 4, "disagree": 0}, "on_each_pair's_order": {"agree": 6, "disagree": 0}, "mean_difference": -0.16, "mean_absolute_difference_as_percent_of_the_mean_size": 6.6, "mean_absolute_difference_in_changes_between_members_as_percent_of_their_mean_size": 3.3}, "ωB97M-V against r²SCAN+rVV10": {"on_each_member's_sign": {"agree": 4, "disagree": 0}, "on_each_pair's_order": {"agree": 6, "disagree": 0}, "mean_difference": -0.183, "mean_absolute_difference_as_percent_of_the_mean_size": 7.6, "mean_absolute_difference_in_changes_between_members_as_percent_of_their_mean_size": 8.2}}}]}